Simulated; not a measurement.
{"formula": "Ca3Co(CN)3", "space_group": "P6_3/m", "property": "elastic stiffness", "method": {"name": "r²SCAN, from the stresses under strains of about 1% with the atoms relaxed, at 0 K", "program": "dft", "known_error": "In our tests of r²SCAN on semiconductors and insulators without moments, the bulk modulus was typically 6% from the measured one (167 crystals), and the shear modulus 4%, mostly too high (57)."}, "notes": ["The constants are the independent ones, in Voigt's notation, with x along a and y in the plane of a and b.", "The first three moduli are a polycrystal's, as Hill's means of Reuss's and Voigt's bounds, and they give the sound speeds and the Debye temperature. The hydrostatic bulk modulus is a single crystal's, in the limit of zero pressure. The minimum conductivity is Cahill's estimate of what vibrations alone would carry in the same solid fully disordered, at high temperature, and isn't the crystal's.", "An elastically stable crystal can still have unstable vibrations.", "The remaining notes are on the crystal's structure and ground state.", "The gap in r²SCAN is typically 20 to 30% too narrow, by our tests."], "structure": {"cell": {"a": 8.342, "c": 5.039}, "sites": [["Ca", "6h", 0.3622, 0.0591, 0.25], ["Co", "2c", "1/3", "2/3", 0.25], ["C", "6h", 0.1417, 0.6953, 0.25], ["N", "6h", 0.0161, 0.7328, 0.25]], "relaxed_in": "r²SCAN", "starting_structure": "a guess, made by putting other elements into another crystal's structure, and relaxing or resizing it with learned potentials"}, "values": {"bulk_modulus_GPa": 76.2, "shear_modulus_GPa": 25.6, "young_modulus_GPa": 69.2, "poisson_ratio": 0.35, "elastically_stable": true, "elastic_constants_GPa": {"C11": 117, "C12": 85.8, "C13": 32.2, "C33": 152, "C44": 24.9}, "density_g_per_cm3": 2.81, "hydrostatic_bulk_modulus_GPa": 76.0, "bulk_modulus_bounds_GPa": [76.0, 76.3], "shear_modulus_bounds_GPa": [22.4, 28.9], "universal_anisotropy_index": 1.4, "bulk_over_shear_modulus": 2.97, "young_moduli_along_x_y_z_GPa": [54.2, 54.2, 141], "linear_compressibilities_along_x_y_z_per_TPa": [4.16, 4.16, 4.83], "longitudinal_sound_speed_km_per_s": 6.26, "transverse_sound_speed_km_per_s": 3.02, "mean_sound_speed_km_per_s": 3.39, "debye_temperature_K": 408, "minimum_lattice_thermal_conductivity_W_per_m_K": 1.1}, "ground_state": {"method": "r²SCAN", "program": "dft", "energy_above_hull_meV_per_atom": 0, "magnetic_order": "none"}, "run_times": {"this_property": ["r²SCAN relaxation in a fixed cell for the elastic constants, 5 runs (20 atoms, 96 k-points): from 6 s (1 step) to 43 s (7 steps) on 16 vCPUs (AMD EPYC), summing to 1.9 min."]}}